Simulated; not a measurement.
{"material": "P4/mmm K₂PtCl₄(111) on I-42d MgSiAs₂(110)", "family": "junctions of semiconductors and insulators", "design": {"substrate": "MgSiAs2", "film": "K2PtCl4", "fit": 1}, "method": "One abrupt interface between two stoichiometric slabs in vacuum, at 0 K, with the film strained to the substrate. Indices are on the axes of each space group's standard setting. Each crystal was relaxed beforehand in r²SCAN+rVV10 in VASP. The learned potential PET-MAD ranked its faces and endings, and with D3 chose the arrangement, and but for magnetic metals and some other magnets set the film's thinning and inner displacements and each slab's far face, which DFT holds as they are. r²SCAN+rVV10 in our DFT code (PAW, 480 eV, dipole correction) relaxed up to 6 Å on each side of the interface, and the same atoms of each slab alone, for up to three pairs of endings. The values are those of the pair with the highest work of separation less the cost of its two cuts, which is the potential's less what the bare slabs gain in DFT. Band edges are those of the unstrained bulk crystals in HSE06, plus any spin–orbit shift from r²SCAN in VASP, lined up by the atoms' potentials in each slab's middle, and followed to the interface along any field there.", "check_against_measurements": {"summary": "The valence offsets were compared with published measurements on 103 pairs, whatever face was measured, and the conduction offsets on 40, many of them derived from measured gaps. They were 0.91 and 0.93 eV off (root mean square). Half of the valence offsets were within 0.38 eV, but 19 missed by over 1 eV, and the worst by 3.9 eV. Sorted afterwards, those with a face that is said to be made neutral by a partly filled plane, or with a warning of a field, did no better than predicting no change, and those with a gap of over 6 eV were about 1.2 eV off. The work and the dipole are unchecked. About a fifth of the library was added after this comparison: most of its magnets, ordered alloys and semimetals, every crystal of over 24 atoms, and those with Pr, Nd or a noble gas.", "properties": {"valence offset": {"bar": "missed, with a mean error in a change of 0.92 eV, against a bar of 0.35 and 1.76 for predicting no change", "least_change_taken_as_resolved": "0.95 eV"}, "conduction offset": {"bar": "missed, with a mean error in a change of 0.70 eV, against a bar of 0.35 and 1.42 for predicting no change", "least_change_taken_as_resolved": "0.95 eV"}}}, "known_limit": "Our DFT code often warns that a k-mesh, which is shifted off Γ, lacks the crystal's symmetry. For 107 bulk crystals with that warning, the HSE06 gaps were within 0.1 eV of VASP's. Its effect on the slabs is untested.", "warnings": ["Nothing tests how far the two crystals would react in time, or whether this interface could be grown. Other faces, endings or oxygen contents can give very different values."], "caution": "Some of these results are doubtful; see the notes after them.", "substrate": {"formula": "MgSiAs2", "space_group": "I-42d", "lattice_lengths_A": [5.901, 5.901, 10.67], "face": "(110)", "cells_in_the_ending": 1, "outer_planes_before_relaxing": "MgSiAs, As at 0.3 Å, MgSiAs at 2.2 Å, As at 2.4 Å", "on_the_relaxed_bare_face": "each element's outermost atom lies at a depth of 0.0 Å for As, 0.8 Å for Mg and 0.9 Å for Si", "hse06_gap_eV": 1.76, "r2scan_rvv10_gap_without_spin_orbit_coupling_eV": 1.47, "spin_orbit_coupling_included": true, "bare_ionisation_energy_eV": 5.51, "bare_electron_affinity_eV": 3.76}, "film": {"formula": "K2PtCl4", "space_group": "P4/mmm", "lattice_lengths_A": [6.973, 6.973, 4.049], "face": "(111)", "cells_in_the_ending": 1, "outer_planes_before_relaxing": "Cl, K₂PtCl₂ at 1.5 Å, Cl₂ at 3.0 Å (the cut goes through a plane of Cl₂, and leaves it partly filled, with Cl)", "on_the_relaxed_bare_face": "each element's outermost atom lies at a depth of 0.0 Å for Cl, 1.3 Å for Pt and 1.4 Å for K", "note": "The lattice lengths are the unstrained crystal's, and the bare levels the strained film's.", "hse06_gap_eV": 3.07, "r2scan_rvv10_gap_without_spin_orbit_coupling_eV": 2.06, "spin_orbit_coupling_included": true, "bare_ionisation_energy_eV": 6.32, "bare_electron_affinity_eV": 3.24}, "fit": "2 cells of K₂PtCl₄(111) on 3 of MgSiAs₂(110), with [10-1] along [1-10], in 133.6 Å² and 216 atoms; the film is strained by +3.5% and +2.5% in the plane and −2.2% along its normal", "values": {"valence_offset_eV": -1.8, "conduction_offset_eV": -0.48, "work_of_separation_J_per_m2": 0.25, "shortest_distance_across_A": 2.49, "interface_dipole_eV": -1.0, "alignment": "staggered (type II), with the lower conduction edge in K₂PtCl₄ and the higher valence edge in MgSiAs₂"}, "standard_errors": {}, "definitions": {"valence_offset_eV": "The film's valence edge less the substrate's.", "conduction_offset_eV": "The film's conduction edge less the substrate's.", "work_of_separation_J_per_m2": "The energy to part the interface into two relaxed slabs, with the film still strained.", "shortest_distance_across_A": "The shortest distance between an atom of the substrate and one of the film.", "interface_dipole_eV": "How far joining raises the film's levels against the substrate's, from where a common vacuum level puts them."}, "search": ["the learned potential PET-MAD, with D3's dispersion, relaxed 32 placings, and has a work of separation of 0.32 J/m² for this one", "MgSiAs₂ ends, before relaxing and in one cell of its face, in MgSiAs, As at 0.3 Å, MgSiAs at 2.2 Å, As at 2.4 Å", "K₂PtCl₄ ends, before relaxing and in one cell of its face, in Cl, K₂PtCl₂ at 1.5 Å, Cl₂ at 3.0 Å (the cut goes through a plane of Cl₂, and leaves it partly filled, with Cl)"], "other_endings": [], "bonding": "shortest distance across 2.49 Å (Cl–Si, the film's atom first); contacts within 1.17 times their covalent radii and 0.7 Å of both atoms' shortest: Cl–Si 0.7 per nm² at 2.49 Å, Cl–Mg 1.5 per nm² at 2.51–2.63 Å, K–As 3.0 per nm² at 3.20–3.73 Å", "structure": {"cell_A": [[5.141, 6.573, 0.0], [-15.177, 6.573, 0.0], [0.0, 0.0, 56.0]], "symbols": "As Mg Si As As Mg Si As As Mg Si As As Mg Si As As Mg Si As As Mg Si As As Mg Si As As Mg Si As As Mg Si As As Mg Si As As Mg Si As As Mg Si As As Mg Si As As Mg Si As As Mg Si As As Mg Si As As Mg Si As As Mg Si As As Mg Si As As Mg Si As As Mg Si As As Mg Si As As Mg Si As As Mg Si As As Mg Si As As Mg Si As As Mg Si As As Mg Si As As Mg Si As As Mg Si As As Mg Si As As Mg Si As As Mg Si As Cl K K Pt Cl Cl Cl Cl K K Pt Cl Cl Cl Cl K K Pt Cl Cl Cl Cl K K Pt Cl Cl Cl Cl K K Pt Cl Cl Cl Cl K K Pt Cl Cl Cl Cl K K Pt Cl Cl Cl Cl K K Pt Cl Cl Cl Cl K K Pt Cl Cl Cl Cl K K Pt Cl Cl Cl Cl K K Pt Cl Cl Cl Cl K K Pt Cl Cl Cl", "substrate_atoms": 132, "positions_from_the_learned_potential_A": [[-6.01, 7.2, 7.39], [-5.56, 9.64, 8.17], [-7.91, 6.44, 8.27], [-8.3, 4.17, 7.82], [-2.62, 7.48, 9.72], [-5.08, 6.58, 9.81], [-2.43, 9.84, 9.88], [-6.97, 10.58, 10.12], [-8.7, 3.98, 11.84], [-8.42, 6.57, 12.0], [-5.81, 9.86, 12.02], [-5.97, 7.51, 12.13], [-6.79, 10.8, 13.93], [-9.22, 9.86, 14.08], [-5.02, 6.57, 14.08], [-2.77, 7.28, 14.23], [-6.16, 7.28, 16.02], [-5.83, 9.86, 16.17], [-8.4, 6.57, 16.17], [-8.55, 4.23, 16.32], [-2.59, 7.51, 18.11], [-11.79, 6.57, 18.26], [-9.22, 9.86, 18.26], [-6.98, 10.56, 18.41], [-8.73, 3.99, 20.19], [-8.4, 6.57, 20.34], [-5.83, 9.86, 20.34], [-5.98, 7.51, 20.49], [-6.79, 10.8, 22.28], [-9.22, 9.86, 22.43], [-5.02, 6.57, 22.43], [-2.77, 7.28, 22.58], [-6.23, 7.34, 24.3], [-5.93, 9.93, 24.59], [-8.44, 6.6, 24.53], [-8.65, 4.27, 24.53], [-2.64, 7.5, 26.18], [-11.76, 6.59, 26.8], [-9.14, 9.82, 26.74], [-6.86, 10.54, 26.98], [-8.29, 3.64, 28.45], [-7.92, 6.3, 28.68], [-5.35, 9.43, 28.44], [-5.4, 7.19, 28.93], [-12.79, 7.2, 7.39], [-12.34, 9.64, 8.17], [-14.68, 6.44, 8.27], [-9.93, 10.74, 7.82], [-9.39, 7.48, 9.72], [-11.86, 6.58, 9.81], [-9.2, 9.84, 9.88], [1.44, 4.01, 10.12], [-10.34, 10.55, 11.84], [5.12, 6.57, 12.0], [-12.58, 9.86, 12.02], [-12.74, 7.51, 12.13], [1.61, 4.23, 13.93], [-0.82, 3.29, 14.08], [-11.79, 6.57, 14.08], [-9.55, 7.28, 14.23], [-12.93, 7.28, 16.02], [2.57, 3.29, 16.17], [0.0, 0.0, 16.17], [-10.18, 10.8, 16.32], [-9.36, 7.51, 18.11], [1.75, 6.57, 18.26], [-0.82, 3.29, 18.26], [1.43, 3.99, 18.41], [-10.36, 10.56, 20.19], [0.0, 0.0, 20.34], [2.57, 3.29, 20.34], [-12.75, 7.51, 20.49], [1.61, 4.23, 22.28], [-0.82, 3.29, 22.43], [-11.79, 6.57, 22.43], [-9.55, 7.28, 22.58], [-12.91, 7.27, 24.45], [2.56, 3.33, 24.58], [5.12, 6.58, 24.59], [-10.11, 10.77, 24.75], [-9.26, 7.44, 26.59], [1.55, 6.71, 26.85], [-0.9, 3.33, 26.73], [1.37, 4.08, 26.86], [-10.28, 10.37, 28.73], [-10.07, 13.09, 28.73], [-12.39, 9.44, 28.23], [-12.78, 7.46, 29.12], [0.76, 7.2, 7.39], [-3.93, 3.06, 8.17], [-1.13, 6.44, 8.27], [-1.53, 4.17, 7.82], [-0.99, 0.91, 9.72], [1.69, 6.58, 9.81], [-0.79, 3.27, 9.88], [-5.34, 4.01, 10.12], [-1.93, 3.98, 11.84], [-1.65, 6.57, 12.0], [-4.18, 3.29, 12.02], [0.8, 7.51, 12.13], [-5.16, 4.23, 13.93], [-7.59, 3.29, 14.08], [1.75, 6.57, 14.08], [-1.14, 0.7, 14.23], [0.61, 7.28, 16.02], [-4.2, 3.29, 16.17], [-1.63, 6.57, 16.17], [-1.77, 4.23, 16.32], [-0.96, 0.94, 18.11], [-5.02, 6.57, 18.26], [-7.59, 3.29, 18.26], [-5.35, 3.99, 18.41], [-1.96, 3.99, 20.19], [-1.63, 6.57, 20.34], [-4.2, 3.29, 20.34], [0.8, 7.51, 20.49], [-5.16, 4.23, 22.28], [-7.59, 3.29, 22.43], [1.75, 6.57, 22.43], [-1.14, 0.7, 22.58], [0.65, 7.22, 24.38], [-4.08, 3.21, 24.38], [-1.58, 6.48, 24.42], [-1.69, 4.17, 24.67], [-1.07, 0.96, 26.52], [-5.04, 6.6, 26.45], [-2.41, 9.81, 26.3], [-5.36, 4.03, 26.45], [-2.18, 4.07, 28.6], [-2.34, 7.01, 28.66], [-4.18, 2.95, 28.08], [0.28, 7.61, 29.04], [-6.39, 4.76, 48.61], [-4.48, 2.78, 47.23], [1.96, 4.15, 47.24], [-0.63, 1.0, 47.27], [-1.22, 3.25, 47.3], [-2.53, 8.61, 47.31], [2.63, 7.08, 45.99], [-3.81, 5.43, 45.57], [-1.83, 3.3, 44.21], [-3.06, 8.27, 44.21], [-5.61, 4.97, 44.18], [1.39, 3.93, 44.2], [-5.06, 2.72, 44.19], [-7.42, 4.51, 42.8], [-1.25, 6.09, 42.53], [0.74, 3.99, 41.13], [-0.49, 8.92, 41.13], [-3.05, 5.63, 41.13], [-3.64, 7.88, 41.15], [-2.47, 3.39, 41.12], [-4.86, 5.17, 39.74], [1.31, 6.75, 39.47], [-4.28, 7.94, 38.07], [-3.06, 3.0, 38.07], [-0.49, 6.29, 38.07], [-1.08, 8.54, 38.09], [0.1, 4.05, 38.06], [-2.3, 5.83, 36.68], [-1.27, 0.84, 36.41], [-1.69, 8.55, 34.94], [-0.41, 3.75, 35.03], [2.14, 7.04, 34.91], [-3.57, 2.73, 34.91], [-4.99, 7.94, 35.05], [0.42, 6.62, 33.39], [-6.62, 4.77, 32.73], [-3.7, 2.62, 31.79], [2.34, 4.45, 31.89], [-0.08, 1.08, 32.02], [-0.61, 3.34, 31.95], [-2.93, 8.63, 31.9], [3.46, 7.16, 30.41], [-13.98, 8.05, 48.61], [-12.07, 6.07, 47.23], [-5.63, 7.44, 47.24], [-8.22, 4.29, 47.27], [-8.81, 6.53, 47.3], [-10.12, 11.89, 47.31], [-4.96, 10.37, 45.99], [-11.4, 8.72, 45.57], [-9.42, 6.58, 44.21], [-10.65, 11.56, 44.21], [-13.2, 8.26, 44.18], [-6.19, 7.22, 44.2], [-12.64, 6.01, 44.19], [0.17, 1.22, 42.8], [-8.84, 9.37, 42.53], [-6.85, 7.28, 41.13], [-8.07, 12.2, 41.13], [-10.64, 8.92, 41.13], [-11.23, 11.16, 41.15], [-10.05, 6.68, 41.12], [-12.45, 8.46, 39.74], [-6.28, 10.04, 39.47], [3.3, 4.65, 38.07], [-10.65, 6.29, 38.07], [-8.08, 9.58, 38.07], [-8.67, 11.82, 38.09], [-7.49, 7.34, 38.06], [-9.88, 9.12, 36.68], [-8.86, 4.12, 36.41], [-9.28, 11.91, 35.11], [-8.1, 6.95, 35.09], [-5.52, 10.21, 35.03], [-11.16, 5.9, 35.0], [2.67, 4.78, 34.94], [-7.38, 9.75, 33.7], [-13.64, 8.16, 33.6], [-11.87, 6.22, 32.06], [-5.8, 7.68, 32.09], [-8.54, 4.3, 31.55], [-8.84, 6.58, 31.01], [-9.66, 11.95, 32.07], [-5.55, 10.41, 30.6]], "relaxed_positions_A": [[-6.01, 7.2, 7.39], [-5.56, 9.64, 8.17], [-7.91, 6.44, 8.27], [-8.3, 4.17, 7.82], [-2.62, 7.48, 9.72], [-5.08, 6.58, 9.81], [-2.43, 9.84, 9.88], [-6.97, 10.58, 10.12], [-8.7, 3.98, 11.84], [-8.42, 6.57, 12.0], [-5.81, 9.86, 12.02], [-5.97, 7.51, 12.13], [-6.79, 10.8, 13.93], [-9.22, 9.86, 14.08], [-5.02, 6.57, 14.08], [-2.77, 7.28, 14.23], [-6.16, 7.28, 16.02], [-5.83, 9.86, 16.17], [-8.4, 6.57, 16.17], [-8.55, 4.23, 16.32], [-2.59, 7.51, 18.11], [-11.79, 6.57, 18.26], [-9.22, 9.86, 18.26], [-6.98, 10.56, 18.41], [-8.73, 3.99, 20.19], [-8.4, 6.57, 20.34], [-5.83, 9.86, 20.34], [-5.98, 7.51, 20.49], [-6.79, 10.8, 22.28], [-9.22, 9.86, 22.43], [-5.02, 6.57, 22.43], [-2.77, 7.28, 22.58], [-6.23, 7.34, 24.31], [-5.94, 9.94, 24.6], [-8.44, 6.59, 24.53], [-8.64, 4.26, 24.56], [-2.64, 7.52, 26.2], [-11.78, 6.63, 26.79], [-9.16, 9.83, 26.74], [-6.88, 10.57, 27.02], [-8.32, 3.74, 28.51], [-7.97, 6.38, 28.63], [-5.35, 9.45, 28.45], [-5.46, 7.23, 28.92], [-12.79, 7.2, 7.39], [-12.34, 9.64, 8.17], [-14.68, 6.44, 8.27], [-9.93, 10.74, 7.82], [-9.39, 7.48, 9.72], [-11.86, 6.58, 9.81], [-9.2, 9.84, 9.88], [1.44, 4.01, 10.12], [-10.34, 10.55, 11.84], [5.12, 6.57, 12.0], [-12.58, 9.86, 12.02], [-12.74, 7.51, 12.13], [1.61, 4.23, 13.93], [-0.82, 3.29, 14.08], [-11.79, 6.57, 14.08], [-9.55, 7.28, 14.23], [-12.93, 7.28, 16.02], [2.57, 3.29, 16.17], [0.0, 0.0, 16.17], [-10.18, 10.8, 16.32], [-9.36, 7.51, 18.11], [1.75, 6.57, 18.26], [-0.82, 3.29, 18.26], [1.43, 3.99, 18.41], [-10.36, 10.56, 20.19], [0.0, 0.0, 20.34], [2.57, 3.29, 20.34], [-12.75, 7.51, 20.49], [1.61, 4.23, 22.28], [-0.82, 3.29, 22.43], [-11.79, 6.57, 22.43], [-9.55, 7.28, 22.58], [-12.92, 7.26, 24.44], [2.57, 3.32, 24.56], [5.12, 6.57, 24.56], [-10.12, 10.77, 24.75], [-9.28, 7.46, 26.57], [1.58, 6.69, 26.79], [-0.9, 3.29, 26.7], [1.36, 4.07, 26.86], [-10.3, 10.36, 28.74], [-10.07, 13.06, 28.68], [-12.41, 9.45, 28.25], [-12.8, 7.46, 29.14], [0.76, 7.2, 7.39], [-3.93, 3.06, 8.17], [-1.13, 6.44, 8.27], [-1.53, 4.17, 7.82], [-0.99, 0.91, 9.72], [1.69, 6.58, 9.81], [-0.79, 3.27, 9.88], [-5.34, 4.01, 10.12], [-1.93, 3.98, 11.84], [-1.65, 6.57, 12.0], [-4.18, 3.29, 12.02], [0.8, 7.51, 12.13], [-5.16, 4.23, 13.93], [-7.59, 3.29, 14.08], [1.75, 6.57, 14.08], [-1.14, 0.7, 14.23], [0.61, 7.28, 16.02], [-4.2, 3.29, 16.17], [-1.63, 6.57, 16.17], [-1.77, 4.23, 16.32], [-0.96, 0.94, 18.11], [-5.02, 6.57, 18.26], [-7.59, 3.29, 18.26], [-5.35, 3.99, 18.41], [-1.96, 3.99, 20.19], [-1.63, 6.57, 20.34], [-4.2, 3.29, 20.34], [0.8, 7.51, 20.49], [-5.16, 4.23, 22.28], [-7.59, 3.29, 22.43], [1.75, 6.57, 22.43], [-1.14, 0.7, 22.58], [0.64, 7.22, 24.38], [-4.09, 3.22, 24.4], [-1.59, 6.51, 24.43], [-1.71, 4.18, 24.67], [-1.06, 0.94, 26.49], [-5.04, 6.62, 26.46], [-2.42, 9.83, 26.38], [-5.36, 4.03, 26.53], [-2.12, 3.92, 28.64], [-2.13, 6.68, 28.54], [-4.18, 2.9, 28.12], [0.38, 7.53, 29.07], [-6.36, 4.76, 48.6], [-4.44, 2.78, 47.23], [1.99, 4.14, 47.24], [-0.59, 1.0, 47.27], [-1.18, 3.24, 47.29], [-2.49, 8.6, 47.3], [2.66, 7.08, 45.98], [-3.77, 5.43, 45.56], [-1.79, 3.29, 44.2], [-3.03, 8.27, 44.2], [-5.58, 4.97, 44.17], [1.43, 3.93, 44.19], [-5.02, 2.72, 44.18], [-7.38, 4.51, 42.79], [-1.22, 6.08, 42.52], [0.78, 3.99, 41.13], [-0.45, 8.91, 41.13], [-3.02, 5.63, 41.12], [-3.6, 7.87, 41.14], [-2.43, 3.38, 41.11], [-4.82, 5.17, 39.73], [1.35, 6.74, 39.46], [-4.25, 7.94, 38.06], [-3.03, 3.0, 38.07], [-0.45, 6.29, 38.06], [-1.04, 8.53, 38.08], [0.14, 4.05, 38.05], [-2.26, 5.83, 36.67], [-1.23, 0.83, 36.4], [-1.67, 8.6, 34.89], [-0.37, 3.75, 35.01], [2.16, 7.03, 34.93], [-3.53, 2.71, 34.94], [-4.99, 7.93, 35.09], [0.44, 6.62, 33.43], [-6.6, 4.75, 32.84], [-3.66, 2.62, 31.77], [2.36, 4.46, 31.76], [-0.06, 1.07, 32.07], [-0.59, 3.33, 31.99], [-2.94, 8.62, 32.02], [3.49, 7.16, 30.48], [-13.94, 8.04, 48.6], [-12.03, 6.07, 47.23], [-5.59, 7.43, 47.24], [-8.18, 4.28, 47.27], [-8.77, 6.53, 47.29], [-10.08, 11.89, 47.3], [-4.92, 10.37, 45.98], [-11.36, 8.71, 45.56], [-9.38, 6.58, 44.2], [-10.62, 11.56, 44.2], [-13.17, 8.25, 44.17], [-6.16, 7.21, 44.19], [-12.61, 6.0, 44.18], [0.2, 1.22, 42.79], [-8.8, 9.37, 42.52], [-6.81, 7.27, 41.13], [-8.04, 12.2, 41.13], [-10.6, 8.91, 41.12], [-11.19, 11.16, 41.14], [-10.02, 6.67, 41.11], [-12.41, 8.45, 39.73], [-6.24, 10.03, 39.46], [3.34, 4.65, 38.06], [-10.61, 6.29, 38.07], [-8.04, 9.58, 38.06], [-8.63, 11.82, 38.08], [-7.45, 7.33, 38.05], [-9.85, 9.12, 36.67], [-8.82, 4.12, 36.4], [-9.25, 11.93, 35.08], [-8.09, 6.89, 35.01], [-5.51, 10.19, 35.07], [-11.16, 5.87, 35.02], [2.7, 4.78, 34.92], [-7.37, 9.73, 33.78], [-13.62, 8.15, 33.66], [-11.81, 6.28, 32.03], [-5.81, 7.67, 32.07], [-8.53, 4.28, 31.65], [-8.8, 6.55, 31.12], [-9.62, 11.95, 32.09], [-5.53, 10.42, 30.73]], "largest_force_eV_per_A": 0.041}, "notes_on_the_results": {"warnings": ["K₂PtCl₄'s bare levels, and so the dipole, are those of its partly filled plane, and may be far from a real surface's. So may the line-up, where the crystals hardly bond."]}, "run_times": ["structure search with the learned potential PET-MAD and D3 (216 atoms): 482 s on 16 vCPUs (AMD EPYC).", "r²SCAN+rVV10 potentials and edges of a bulk crystal in our DFT code, 2 runs (7 to 8 atoms): 5 to 14 s each on 16 vCPUs (AMD EPYC, Intel Xeon).", "HSE06 band edges of a bulk crystal in our DFT code, 2 runs (7 to 8 atoms): 10 to 16 s each on 16 vCPUs (AMD EPYC, Intel Xeon).", "r²SCAN+rVV10 relaxation of a slab in our DFT code, 3 runs (84 to 216 atoms): 96 to 743 s each on 16 vCPUs (AMD EPYC, Intel Xeon).", "r²SCAN+rVV10 single point of a slab in our DFT code, 3 runs (84 to 216 atoms): 99 to 590 s each on 16 vCPUs (Intel Xeon)."]}